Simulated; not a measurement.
{"series": "Reactions of Si(CH3)3(NHSi(CH3)3), by its Si–NHSi(CH3)3, at models of a dielectric's sites", "what_changes": "the site", "about": "These values are gathered from the members' own records, and the series may have further members that aren't given here. A pair of members is compared in the methods that have both. The methods disagree on it if two put it in opposite orders, each by more than any stated margin, and it's otherwise too close to tell if one is within that margin. Signs are counted likewise. A percentage is null where the mean size is within the margin. Agreement between methods doesn't show that they're right.", "quantities": [{"quantity": "the reaction's enthalpy at 298 K, in kJ/mol", "methods_and_checks": ["Single points in def2-TZVPD in PySCF, on ωB97X-D3(BJ) structures (or in a few cases ωB97X-V's) that the learned potential OrbMol-v2 proposed, with harmonic thermal terms. Each is one reaction of free molecules in the gas, which was listed by rule, and the pair may react faster in another way. Against measurements on small molecules, ωB97M-V missed three of our five marks. Its reaction enthalpies are off by 7 kJ/mol on average (8%) in 27 cases with no transition metal, which passed, and by 20 (24%) in 14 with one, which missed. Its 16 rates of abstraction are off threefold on average, which passed. Its 12 other rates are off twentyfold, and their changes between like cases by 106%, which missed. The worst are its only two of transition metals: Ti(NMe2)4 with NH3 is ten million times too slow, for no known reason, and Fe(CO)4 with H2, which changes spin, 20,000 times too fast. Its 20 activation energies are off by 7 kJ/mol (42%), which missed. In that order CCSD(T), which lacks that Ti case, is off by 6%, 16%, elevenfold, eightfold and 21%. Four more cases have no calculated rate. Nearly all the rates are of silanes and germanes, and none is of Mo, W, Ru, Rh or Ir, nor of an exchange between centres, a silylation, an addition to an oxo or a transfer of O. The second reactant is a small molecule that stands for one site of a surface, and its other groups only cap the bonds that would go on into the solid. It's free in the gas, so it lacks the solid's stiffness, crowding and neighbouring sites, and a cap that bends round and binds can set a value or a trend. Each molecule is taken as a monomer, though some dimerise, as many of Al's do. No site's model was checked against a measurement on a surface. So a small difference between two sites may be chance."], "members": [{"member": "a carbosilane ring of two Si (a low-k SiOCH, as cyclo[CH2SiH2CH2SiH2]), at its Si–C: Si(CH3)3(NHSi(CH3)3) + cyclo[CH2SiH2CH2SiH2] → Si(CH3)3(CH2SiH2CH2SiH2NHSi(CH3)3)", "ωB97M-V": -92.4, "PW6B95-D3(BJ)": -87.4, "PBE0-D3(BJ)": -93.8, "r²SCAN-D4": -90.0}, {"member": "a chloride (silica, as SiCl(OSiH3)3), at its Si–Cl: Si(CH3)3(NHSi(CH3)3) + SiCl(OSiH3)3 → SiCl(CH3)3 + Si(CH3)3(NHSi(OSiH3)3)", "note": "Its own record has doubts.", "ωB97M-V": -33.2, "PW6B95-D3(BJ)": -34.3, "PBE0-D3(BJ)": -35.2, "r²SCAN-D4": -33.1}, {"member": "a fluoride (silica, as SiF(OSiH3)3), at its Si–F: Si(CH3)3(NHSi(CH3)3) + SiF(OSiH3)3 → SiF(CH3)3 + Si(CH3)3(NHSi(OSiH3)3)", "note": "Its own record has doubts.", "ωB97M-V": -21.8, "PW6B95-D3(BJ)": -21.3, "PBE0-D3(BJ)": -22.2, "r²SCAN-D4": -21.9}, {"member": "a geminal silanol (silica, as Si(OH)2(OSiH3)2), at its H–OSi(OH)(OSiH3)2: Si(CH3)3(NHSi(CH3)3) + Si(OH)2(OSiH3)2 → Si(CH3)3(OSi(OH)(OSiH3)2) + Si(CH3)3(NH2)", "ωB97M-V": -59.1, "PW6B95-D3(BJ)": -60.2, "PBE0-D3(BJ)": -57.1, "r²SCAN-D4": -61.3}, {"member": "a hydride (silica, as SiH(OSiH3)3), at its H–Si(OSiH3)3: Si(CH3)3(NHSi(CH3)3) + SiH(OSiH3)3 → Si(CH3)3(Si(OSiH3)3) + Si(CH3)3(NH2)", "ωB97M-V": 89.0, "PW6B95-D3(BJ)": 81.1, "PBE0-D3(BJ)": 70.8, "r²SCAN-D4": 80.5}, {"member": "a hydride (silica, as SiH(OSiH3)3), at its Si–H: Si(CH3)3(NHSi(CH3)3) + SiH(OSiH3)3 → SiH(CH3)3 + Si(CH3)3(NHSi(OSiH3)3)", "ωB97M-V": -22.7, "PW6B95-D3(BJ)": -22.3, "PBE0-D3(BJ)": -25.0, "r²SCAN-D4": -25.3}, {"member": "a hydride on nitride (silicon nitride, as SiH(NH2)3), at its Si–H: Si(CH3)3(NHSi(CH3)3) + SiH(NH2)3 → SiH(CH3)3 + Si(CH3)3(NHSi(NH2)3)", "ωB97M-V": -15.5, "PW6B95-D3(BJ)": -15.2, "PBE0-D3(BJ)": -15.9, "r²SCAN-D4": -17.3}, {"member": "a lone silanol (silica, as Si(OH)(OSiH3)3), at its H–OSi(OSiH3)3: Si(CH3)3(NHSi(CH3)3) + Si(OH)(OSiH3)3 → Si(CH3)3(OSi(OSiH3)3) + Si(CH3)3(NH2)", "ωB97M-V": -60.7, "PW6B95-D3(BJ)": -62.3, "PBE0-D3(BJ)": -58.9, "r²SCAN-D4": -62.9}, {"member": "a lone silanol (silica, as Si(OH)(OSiH3)3), at its Si–OH: Si(CH3)3(NHSi(CH3)3) + Si(OH)(OSiH3)3 → Si(OH)(CH3)3 + Si(CH3)3(NHSi(OSiH3)3)", "ωB97M-V": -10.0, "PW6B95-D3(BJ)": -10.9, "PBE0-D3(BJ)": -11.2, "r²SCAN-D4": -9.8}, {"member": "a lone silanol, in its smallest model (silica, as SiH3OH), at its H–OSiH3: Si(CH3)3(NHSi(CH3)3) + SiH3OH → Si(CH3)3(OSiH3) + Si(CH3)3(NH2)", "ωB97M-V": -52.7, "PW6B95-D3(BJ)": -52.6, "PBE0-D3(BJ)": -49.8, "r²SCAN-D4": -55.8}, {"member": "a methyl (a low-k SiOCH, as Si(CH3)(OSiH3)3), at its Si–CH3: Si(CH3)3(NHSi(CH3)3) + Si(CH3)(OSiH3)3 → Si(CH3)4 + Si(CH3)3(NHSi(OSiH3)3)", "ωB97M-V": -10.2, "PW6B95-D3(BJ)": -9.1, "PBE0-D3(BJ)": -12.1, "r²SCAN-D4": -11.7}, {"member": "a pair of neighbouring silanols (silica, as HOSiH2OSiH2OH), at its H–OSiH2OSiH2OH: Si(CH3)3(NHSi(CH3)3) + HOSiH2OSiH2OH → Si(CH3)3(OSiH2OSiH2OH) + Si(CH3)3(NH2)", "ωB97M-V": -56.6, "PW6B95-D3(BJ)": -58.9, "PBE0-D3(BJ)": -54.6, "r²SCAN-D4": -59.0}, {"member": "a phenolic hydroxyl (an oxidised carbon mask, or a resist, as C6H5OH), at its H–OC6H5: Si(CH3)3(NHSi(CH3)3) + C6H5OH → Si(CH3)3(OC6H5) + Si(CH3)3(NH2)", "note": "Its own record has doubts.", "ωB97M-V": -34.9, "PW6B95-D3(BJ)": -32.6, "PBE0-D3(BJ)": -29.8, "r²SCAN-D4": -34.9}, {"member": "a silanol beside a fluoride (silica, as SiF(OH)(OSiH3)2), at its H–OSiF(OSiH3)2: Si(CH3)3(NHSi(CH3)3) + SiF(OH)(OSiH3)2 → Si(CH3)3(OSiF(OSiH3)2) + Si(CH3)3(NH2)", "ωB97M-V": -59.7, "PW6B95-D3(BJ)": -61.7, "PBE0-D3(BJ)": -57.9, "r²SCAN-D4": -61.6}, {"member": "a silanol beside a methyl (a low-k SiOCH, as Si(OH)(CH3)(OSiH3)2), at its H–OSi(CH3)(OSiH3)2: Si(CH3)3(NHSi(CH3)3) + Si(OH)(CH3)(OSiH3)2 → Si(CH3)(OSiH3)2(OSi(CH3)3) + Si(CH3)3(NH2)", "ωB97M-V": -61.2, "PW6B95-D3(BJ)": -64.1, "PBE0-D3(BJ)": -58.8, "r²SCAN-D4": -62.7}, {"member": "a silanol on nitride (silicon nitride, as Si(OH)(NH2)3), at its H–OSi(NH2)3: Si(CH3)3(NHSi(CH3)3) + Si(OH)(NH2)3 → Si(CH3)3(OSi(NH2)3) + Si(CH3)3(NH2)", "ωB97M-V": -54.2, "PW6B95-D3(BJ)": -54.7, "PBE0-D3(BJ)": -51.0, "r²SCAN-D4": -56.5}, {"member": "a silanone, which is an Si=O (silica, as Si(O)(OSiH3)2), at its Si–O: Si(CH3)3(NHSi(CH3)3) + Si(O)(OSiH3)2 → Si(CH3)3(NHSi(OSiH3)2(OSi(CH3)3))", "ωB97M-V": -338.8, "PW6B95-D3(BJ)": -337.6, "PBE0-D3(BJ)": -341.6, "r²SCAN-D4": -336.4}, {"member": "a silazane ring of two Si (silicon nitride, as cyclo[NHSiH2NHSiH2]), at its H–cyclo[NSiH2NHSiH2]: Si(CH3)3(NHSi(CH3)3) + cyclo[NHSiH2NHSiH2] → Si(CH3)3(cyclo[NSiH2NHSiH2]) + Si(CH3)3(NH2)", "note": "Its own record has doubts.", "ωB97M-V": -11.9, "PW6B95-D3(BJ)": -11.8, "PBE0-D3(BJ)": -13.9, "r²SCAN-D4": -13.9}, {"member": "a silazane ring of two Si (silicon nitride, as cyclo[NHSiH2NHSiH2]), at its Si–N: Si(CH3)3(NHSi(CH3)3) + cyclo[NHSiH2NHSiH2] → Si(CH3)3(NHSiH2NHSiH2NHSi(CH3)3)", "note": "Its own record has doubts.", "ωB97M-V": -110.2, "PW6B95-D3(BJ)": -103.9, "PBE0-D3(BJ)": -111.9, "r²SCAN-D4": -111.3}, {"member": "a siloxane ring of four Si (silica, as cyclo[OSiH2OSiH2OSiH2OSiH2]), at its Si–O: Si(CH3)3(NHSi(CH3)3) + cyclo[OSiH2OSiH2OSiH2OSiH2] → Si(CH3)3(NHSiH2OSiH2OSiH2OSiH2OSi(CH3)3)", "ωB97M-V": -40.3, "PW6B95-D3(BJ)": -42.0, "PBE0-D3(BJ)": -46.2, "r²SCAN-D4": -41.0}, {"member": "a siloxane ring of three Si (silica, as cyclo[OSiH2OSiH2OSiH2]), at its Si–O: Si(CH3)3(NHSi(CH3)3) + cyclo[OSiH2OSiH2OSiH2] → Si(CH3)3(NHSiH2OSiH2OSiH2OSi(CH3)3)", "ωB97M-V": -55.6, "PW6B95-D3(BJ)": -56.1, "PBE0-D3(BJ)": -60.6, "r²SCAN-D4": -56.9}, {"member": "a siloxane ring of two Si (silica, as cyclo[OSiH2OSiH2]), at its Si–O: Si(CH3)3(NHSi(CH3)3) + cyclo[OSiH2OSiH2] → Si(CH3)3(NHSiH2OSiH2OSi(CH3)3)", "ωB97M-V": -160.7, "PW6B95-D3(BJ)": -157.3, "PBE0-D3(BJ)": -162.1, "r²SCAN-D4": -163.2}, {"member": "an amino group (silicon nitride, as Si(NH2)4), at its H–NHSi(NH2)3: Si(CH3)3(NHSi(CH3)3) + Si(NH2)4 → Si(CH3)3(NHSi(NH2)3) + Si(CH3)3(NH2)", "ωB97M-V": 1.2, "PW6B95-D3(BJ)": 1.7, "PBE0-D3(BJ)": 1.3, "r²SCAN-D4": 0.7}, {"member": "an amino group (silicon nitride, as Si(NH2)4), at its Si–NH2: Si(CH3)3(NHSi(CH3)3) + Si(NH2)4 → Si(CH3)3(NH2) + Si(CH3)3(NHSi(NH2)3)", "note": "Its own record has doubts.", "ωB97M-V": 1.2, "PW6B95-D3(BJ)": 1.7, "PBE0-D3(BJ)": 1.3, "r²SCAN-D4": 0.7}, {"member": "an amino group on oxide (silicon oxynitride, as Si(NH2)(OSiH3)3), at its H–NHSi(OSiH3)3: Si(CH3)3(NHSi(CH3)3) + Si(NH2)(OSiH3)3 → Si(CH3)3(NHSi(OSiH3)3) + Si(CH3)3(NH2)", "ωB97M-V": -6.0, "PW6B95-D3(BJ)": -6.6, "PBE0-D3(BJ)": -7.1, "r²SCAN-D4": -6.2}, {"member": "an amino group on oxide (silicon oxynitride, as Si(NH2)(OSiH3)3), at its Si–NH2: Si(CH3)3(NHSi(CH3)3) + Si(NH2)(OSiH3)3 → Si(CH3)3(NH2) + Si(CH3)3(NHSi(OSiH3)3)", "ωB97M-V": -6.0, "PW6B95-D3(BJ)": -6.6, "PBE0-D3(BJ)": -7.1, "r²SCAN-D4": -6.2}, {"member": "an imide bridge (silicon nitride, as SiH3NHSiH3), at its H–N(SiH3)2: Si(CH3)3(NHSi(CH3)3) + SiH3NHSiH3 → Si(CH3)3(N(SiH3)2) + Si(CH3)3(NH2)", "ωB97M-V": -3.6, "PW6B95-D3(BJ)": -4.0, "PBE0-D3(BJ)": -4.6, "r²SCAN-D4": -4.1}, {"member": "an oxygen vacancy, which is an Si–Si bond (silica, as Si(OH)3(Si(OH)3)), at its Si–Si(OH)3: Si(CH3)3(NHSi(CH3)3) + Si(OH)3(Si(OH)3) → Si(CH3)3(Si(OH)3) + Si(CH3)3(NHSi(OH)3)", "ωB97M-V": -16.8, "PW6B95-D3(BJ)": -17.0, "PBE0-D3(BJ)": -18.7, "r²SCAN-D4": -18.8}, {"member": "boron's hydroxyl (silica, as B(OH)(OSiH3)2), at its H–OB(OSiH3)2: Si(CH3)3(NHSi(CH3)3) + B(OH)(OSiH3)2 → Si(CH3)3(OB(OSiH3)2) + Si(CH3)3(NH2)", "ωB97M-V": -45.1, "PW6B95-D3(BJ)": -44.3, "PBE0-D3(BJ)": -41.2, "r²SCAN-D4": -47.3}], "agreement": {"margin": 4.0, "all methods": {"on_each_member's_sign": {"agree": 26, "disagree": 0, "too_close_to_tell": 3}, "on_each_pair's_order": {"agree": 367, "disagree": 1, "too_close_to_tell": 38}}, "PW6B95-D3(BJ) against ωB97M-V": {"on_each_member's_sign": {"agree": 26, "disagree": 0, "too_close_to_tell": 3}, "on_each_pair's_order": {"agree": 374, "disagree": 0, "too_close_to_tell": 32}, "mean_difference": -0.0621, "mean_absolute_difference_as_percent_of_the_mean_size": 3.1, "mean_absolute_difference_in_changes_between_members_as_percent_of_their_mean_size": 4.0}, "PBE0-D3(BJ) against ωB97M-V": {"on_each_member's_sign": {"agree": 26, "disagree": 0, "too_close_to_tell": 3}, "on_each_pair's_order": {"agree": 371, "disagree": 1, "too_close_to_tell": 34}, "mean_difference": -0.91, "mean_absolute_difference_as_percent_of_the_mean_size": 5.0, "mean_absolute_difference_in_changes_between_members_as_percent_of_their_mean_size": 6.2}, "r²SCAN-D4 against ωB97M-V": {"on_each_member's_sign": {"agree": 26, "disagree": 0, "too_close_to_tell": 3}, "on_each_pair's_order": {"agree": 375, "disagree": 0, "too_close_to_tell": 31}, "mean_difference": -1.33, "mean_absolute_difference_as_percent_of_the_mean_size": 3.2, "mean_absolute_difference_in_changes_between_members_as_percent_of_their_mean_size": 3.0}}}, {"quantity": "the enthalpy of the fastest path's highest saddle over the free reactants at 298 K, in kJ/mol", "methods_and_checks": ["Single points in def2-TZVPD in PySCF, on ωB97X-D3(BJ) structures (or in a few cases ωB97X-V's) that the learned potential OrbMol-v2 proposed, with harmonic thermal terms. Each is one reaction of free molecules in the gas, which was listed by rule, and the pair may react faster in another way. Against measurements on small molecules, ωB97M-V missed three of our five marks. Its reaction enthalpies are off by 7 kJ/mol on average (8%) in 27 cases with no transition metal, which passed, and by 20 (24%) in 14 with one, which missed. Its 16 rates of abstraction are off threefold on average, which passed. Its 12 other rates are off twentyfold, and their changes between like cases by 106%, which missed. The worst are its only two of transition metals: Ti(NMe2)4 with NH3 is ten million times too slow, for no known reason, and Fe(CO)4 with H2, which changes spin, 20,000 times too fast. Its 20 activation energies are off by 7 kJ/mol (42%), which missed. In that order CCSD(T), which lacks that Ti case, is off by 6%, 16%, elevenfold, eightfold and 21%. Four more cases have no calculated rate. Nearly all the rates are of silanes and germanes, and none is of Mo, W, Ru, Rh or Ir, nor of an exchange between centres, a silylation, an addition to an oxo or a transfer of O. The second reactant is a small molecule that stands for one site of a surface, and its other groups only cap the bonds that would go on into the solid. It's free in the gas, so it lacks the solid's stiffness, crowding and neighbouring sites, and a cap that bends round and binds can set a value or a trend. Each molecule is taken as a monomer, though some dimerise, as many of Al's do. No site's model was checked against a measurement on a surface. So a small difference between two sites may be chance."], "members": [{"member": "a carbosilane ring of two Si (a low-k SiOCH, as cyclo[CH2SiH2CH2SiH2]), at its Si–C: Si(CH3)3(NHSi(CH3)3) + cyclo[CH2SiH2CH2SiH2] → Si(CH3)3(CH2SiH2CH2SiH2NHSi(CH3)3)", "ωB97M-V": 155.8, "PW6B95-D3(BJ)": 149.6, "PBE0-D3(BJ)": 151.6, "r²SCAN-D4": 161.0}, {"member": "a chloride (silica, as SiCl(OSiH3)3), at its Si–Cl: Si(CH3)3(NHSi(CH3)3) + SiCl(OSiH3)3 → SiCl(CH3)3 + Si(CH3)3(NHSi(OSiH3)3)", "note": "Its own record has doubts.", "ωB97M-V": 70.2, "PW6B95-D3(BJ)": 61.2, "PBE0-D3(BJ)": 70.4, "r²SCAN-D4": 79.8}, {"member": "a fluoride (silica, as SiF(OSiH3)3), at its Si–F: Si(CH3)3(NHSi(CH3)3) + SiF(OSiH3)3 → SiF(CH3)3 + Si(CH3)3(NHSi(OSiH3)3)", "note": "Its own record has doubts.", "ωB97M-V": 83.2, "PW6B95-D3(BJ)": 77.3, "PBE0-D3(BJ)": 89.6, "r²SCAN-D4": 92.0}, {"member": "a geminal silanol (silica, as Si(OH)2(OSiH3)2), at its H–OSi(OH)(OSiH3)2: Si(CH3)3(NHSi(CH3)3) + Si(OH)2(OSiH3)2 → Si(CH3)3(OSi(OH)(OSiH3)2) + Si(CH3)3(NH2)", "ωB97M-V": 51.8, "PW6B95-D3(BJ)": 50.9, "PBE0-D3(BJ)": 49.5, "r²SCAN-D4": 51.6}, {"member": "a hydride (silica, as SiH(OSiH3)3), at its H–Si(OSiH3)3: Si(CH3)3(NHSi(CH3)3) + SiH(OSiH3)3 → Si(CH3)3(Si(OSiH3)3) + Si(CH3)3(NH2)", "ωB97M-V": 215.5, "PW6B95-D3(BJ)": 209.7, "PBE0-D3(BJ)": 200.8, "r²SCAN-D4": 215.4}, {"member": "a hydride (silica, as SiH(OSiH3)3), at its Si–H: Si(CH3)3(NHSi(CH3)3) + SiH(OSiH3)3 → SiH(CH3)3 + Si(CH3)3(NHSi(OSiH3)3)", "ωB97M-V": 122.7, "PW6B95-D3(BJ)": 112.0, "PBE0-D3(BJ)": 112.5, "r²SCAN-D4": 120.7}, {"member": "a hydride on nitride (silicon nitride, as SiH(NH2)3), at its Si–H: Si(CH3)3(NHSi(CH3)3) + SiH(NH2)3 → SiH(CH3)3 + Si(CH3)3(NHSi(NH2)3)", "ωB97M-V": 128.0, "PW6B95-D3(BJ)": 121.5, "PBE0-D3(BJ)": 120.9, "r²SCAN-D4": 127.1}, {"member": "a lone silanol (silica, as Si(OH)(OSiH3)3), at its H–OSi(OSiH3)3: Si(CH3)3(NHSi(CH3)3) + Si(OH)(OSiH3)3 → Si(CH3)3(OSi(OSiH3)3) + Si(CH3)3(NH2)", "ωB97M-V": 49.1, "PW6B95-D3(BJ)": 47.6, "PBE0-D3(BJ)": 46.4, "r²SCAN-D4": 48.8}, {"member": "a lone silanol (silica, as Si(OH)(OSiH3)3), at its Si–OH: Si(CH3)3(NHSi(CH3)3) + Si(OH)(OSiH3)3 → Si(OH)(CH3)3 + Si(CH3)3(NHSi(OSiH3)3)", "ωB97M-V": 84.5, "PW6B95-D3(BJ)": 78.3, "PBE0-D3(BJ)": 83.0, "r²SCAN-D4": 90.4}, {"member": "a lone silanol, in its smallest model (silica, as SiH3OH), at its H–OSiH3: Si(CH3)3(NHSi(CH3)3) + SiH3OH → Si(CH3)3(OSiH3) + Si(CH3)3(NH2)", "ωB97M-V": 74.7, "PW6B95-D3(BJ)": 74.0, "PBE0-D3(BJ)": 70.6, "r²SCAN-D4": 69.9}, {"member": "a methyl (a low-k SiOCH, as Si(CH3)(OSiH3)3), at its Si–CH3: Si(CH3)3(NHSi(CH3)3) + Si(CH3)(OSiH3)3 → Si(CH3)4 + Si(CH3)3(NHSi(OSiH3)3)", "ωB97M-V": 225.8, "PW6B95-D3(BJ)": 217.0, "PBE0-D3(BJ)": 225.0, "r²SCAN-D4": 232.8}, {"member": "a pair of neighbouring silanols (silica, as HOSiH2OSiH2OH), at its H–OSiH2OSiH2OH, by way of its other OH: Si(CH3)3(NHSi(CH3)3) + HOSiH2OSiH2OH → Si(CH3)3(OSiH2OSiH2OH) + Si(CH3)3(NH2)", "note": "Only paths on which the neighbouring OH passes the proton on were sought here, and the direct one may be lower. Its own record has other doubts.", "ωB97M-V": 58.2, "PW6B95-D3(BJ)": 56.5, "PBE0-D3(BJ)": 50.4, "r²SCAN-D4": 49.1}, {"member": "a pair of neighbouring silanols (silica, as HOSiH2OSiH2OH), at its H–OSiH2OSiH2OH: Si(CH3)3(NHSi(CH3)3) + HOSiH2OSiH2OH → Si(CH3)3(OSiH2OSiH2OH) + Si(CH3)3(NH2)", "note": "The proton passes straight from the first OH. ", "ωB97M-V": 49.6, "PW6B95-D3(BJ)": 49.7, "PBE0-D3(BJ)": 45.4, "r²SCAN-D4": 45.9}, {"member": "a phenolic hydroxyl (an oxidised carbon mask, or a resist, as C6H5OH), at its H–OC6H5: Si(CH3)3(NHSi(CH3)3) + C6H5OH → Si(CH3)3(OC6H5) + Si(CH3)3(NH2)", "note": "Its own record has doubts.", "ωB97M-V": 77.0, "PW6B95-D3(BJ)": 77.4, "PBE0-D3(BJ)": 73.0, "r²SCAN-D4": 71.9}, {"member": "a silanol beside a fluoride (silica, as SiF(OH)(OSiH3)2), at its H–OSiF(OSiH3)2: Si(CH3)3(NHSi(CH3)3) + SiF(OH)(OSiH3)2 → Si(CH3)3(OSiF(OSiH3)2) + Si(CH3)3(NH2)", "ωB97M-V": 48.2, "PW6B95-D3(BJ)": 46.6, "PBE0-D3(BJ)": 46.3, "r²SCAN-D4": 47.4}, {"member": "a silanol beside a methyl (a low-k SiOCH, as Si(OH)(CH3)(OSiH3)2), at its H–OSi(CH3)(OSiH3)2: Si(CH3)3(NHSi(CH3)3) + Si(OH)(CH3)(OSiH3)2 → Si(CH3)(OSiH3)2(OSi(CH3)3) + Si(CH3)3(NH2)", "ωB97M-V": 57.5, "PW6B95-D3(BJ)": 57.1, "PBE0-D3(BJ)": 54.8, "r²SCAN-D4": 56.5}, {"member": "a silanol on nitride (silicon nitride, as Si(OH)(NH2)3), at its H–OSi(NH2)3: Si(CH3)3(NHSi(CH3)3) + Si(OH)(NH2)3 → Si(CH3)3(OSi(NH2)3) + Si(CH3)3(NH2)", "ωB97M-V": 84.0, "PW6B95-D3(BJ)": 83.2, "PBE0-D3(BJ)": 79.9, "r²SCAN-D4": 80.0}, {"member": "a silanone, which is an Si=O (silica, as Si(O)(OSiH3)2), at its Si–O: Si(CH3)3(NHSi(CH3)3) + Si(O)(OSiH3)2 → Si(CH3)3(NHSi(OSiH3)2(OSi(CH3)3))", "note": "Its path has no saddle, so no barrier was found beyond the reaction's own enthalpy."}, {"member": "a silazane ring of two Si (silicon nitride, as cyclo[NHSiH2NHSiH2]), at its H–cyclo[NSiH2NHSiH2]: Si(CH3)3(NHSi(CH3)3) + cyclo[NHSiH2NHSiH2] → Si(CH3)3(cyclo[NSiH2NHSiH2]) + Si(CH3)3(NH2)", "note": "Its own record has doubts.", "ωB97M-V": 140.7, "PW6B95-D3(BJ)": 138.2, "PBE0-D3(BJ)": 128.3, "r²SCAN-D4": 133.5}, {"member": "a silazane ring of two Si (silicon nitride, as cyclo[NHSiH2NHSiH2]), at its Si–N: Si(CH3)3(NHSi(CH3)3) + cyclo[NHSiH2NHSiH2] → Si(CH3)3(NHSiH2NHSiH2NHSi(CH3)3)", "note": "Its own record has doubts.", "ωB97M-V": 72.3, "PW6B95-D3(BJ)": 66.2, "PBE0-D3(BJ)": 66.1, "r²SCAN-D4": 74.1}, {"member": "a siloxane ring of four Si (silica, as cyclo[OSiH2OSiH2OSiH2OSiH2]), at its Si–O: Si(CH3)3(NHSi(CH3)3) + cyclo[OSiH2OSiH2OSiH2OSiH2] → Si(CH3)3(NHSiH2OSiH2OSiH2OSiH2OSi(CH3)3)", "ωB97M-V": 110.3, "PW6B95-D3(BJ)": 102.8, "PBE0-D3(BJ)": 107.3, "r²SCAN-D4": 115.5}, {"member": "a siloxane ring of three Si (silica, as cyclo[OSiH2OSiH2OSiH2]), at its Si–O: Si(CH3)3(NHSi(CH3)3) + cyclo[OSiH2OSiH2OSiH2] → Si(CH3)3(NHSiH2OSiH2OSiH2OSi(CH3)3)", "ωB97M-V": 99.6, "PW6B95-D3(BJ)": 92.2, "PBE0-D3(BJ)": 98.3, "r²SCAN-D4": 105.0}, {"member": "a siloxane ring of two Si (silica, as cyclo[OSiH2OSiH2]), at its Si–O: Si(CH3)3(NHSi(CH3)3) + cyclo[OSiH2OSiH2] → Si(CH3)3(NHSiH2OSiH2OSi(CH3)3)", "ωB97M-V": 39.1, "PW6B95-D3(BJ)": 32.9, "PBE0-D3(BJ)": 36.4, "r²SCAN-D4": 43.4}, {"member": "an amino group (silicon nitride, as Si(NH2)4), at its H–NHSi(NH2)3: Si(CH3)3(NHSi(CH3)3) + Si(NH2)4 → Si(CH3)3(NHSi(NH2)3) + Si(CH3)3(NH2)", "ωB97M-V": 159.3, "PW6B95-D3(BJ)": 158.1, "PBE0-D3(BJ)": 147.9, "r²SCAN-D4": 151.0}, {"member": "an amino group (silicon nitride, as Si(NH2)4), at its Si–NH2: Si(CH3)3(NHSi(CH3)3) + Si(NH2)4 → Si(CH3)3(NH2) + Si(CH3)3(NHSi(NH2)3)", "note": "Its own record has doubts.", "ωB97M-V": 115.4, "PW6B95-D3(BJ)": 110.0, "PBE0-D3(BJ)": 113.8, "r²SCAN-D4": 121.9}, {"member": "an amino group on oxide (silicon oxynitride, as Si(NH2)(OSiH3)3), at its H–NHSi(OSiH3)3: Si(CH3)3(NHSi(CH3)3) + Si(NH2)(OSiH3)3 → Si(CH3)3(NHSi(OSiH3)3) + Si(CH3)3(NH2)", "ωB97M-V": 127.4, "PW6B95-D3(BJ)": 125.8, "PBE0-D3(BJ)": 120.1, "r²SCAN-D4": 124.9}, {"member": "an amino group on oxide (silicon oxynitride, as Si(NH2)(OSiH3)3), at its Si–NH2: Si(CH3)3(NHSi(CH3)3) + Si(NH2)(OSiH3)3 → Si(CH3)3(NH2) + Si(CH3)3(NHSi(OSiH3)3)", "ωB97M-V": 89.4, "PW6B95-D3(BJ)": 77.2, "PBE0-D3(BJ)": 82.0, "r²SCAN-D4": 94.0}, {"member": "an imide bridge (silicon nitride, as SiH3NHSiH3), at its H–N(SiH3)2: Si(CH3)3(NHSi(CH3)3) + SiH3NHSiH3 → Si(CH3)3(N(SiH3)2) + Si(CH3)3(NH2)", "ωB97M-V": 132.6, "PW6B95-D3(BJ)": 127.5, "PBE0-D3(BJ)": 124.4, "r²SCAN-D4": 130.4}, {"member": "an oxygen vacancy, which is an Si–Si bond (silica, as Si(OH)3(Si(OH)3)), at its Si–Si(OH)3: Si(CH3)3(NHSi(CH3)3) + Si(OH)3(Si(OH)3) → Si(CH3)3(Si(OH)3) + Si(CH3)3(NHSi(OH)3)", "ωB97M-V": 102.0, "PW6B95-D3(BJ)": 98.9, "PBE0-D3(BJ)": 105.3, "r²SCAN-D4": 113.2}, {"member": "boron's hydroxyl (silica, as B(OH)(OSiH3)2), at its H–OB(OSiH3)2: Si(CH3)3(NHSi(CH3)3) + B(OH)(OSiH3)2 → Si(CH3)3(OB(OSiH3)2) + Si(CH3)3(NH2)", "ωB97M-V": 69.5, "PW6B95-D3(BJ)": 70.5, "PBE0-D3(BJ)": 69.0, "r²SCAN-D4": 68.3}], "agreement": {"margin": 4.0, "all methods": {"on_each_member's_sign": {"agree": 29, "disagree": 0}, "on_each_pair's_order": {"agree": 362, "disagree": 11, "too_close_to_tell": 33}}, "PW6B95-D3(BJ) against ωB97M-V": {"on_each_member's_sign": {"agree": 29, "disagree": 0}, "on_each_pair's_order": {"agree": 376, "disagree": 1, "too_close_to_tell": 29}, "mean_difference": -4.26, "mean_absolute_difference_as_percent_of_the_mean_size": 4.4, "mean_absolute_difference_in_changes_between_members_as_percent_of_their_mean_size": 7.8}, "PBE0-D3(BJ) against ωB97M-V": {"on_each_member's_sign": {"agree": 29, "disagree": 0}, "on_each_pair's_order": {"agree": 375, "disagree": 1, "too_close_to_tell": 30}, "mean_difference": -4.29, "mean_absolute_difference_as_percent_of_the_mean_size": 5.0, "mean_absolute_difference_in_changes_between_members_as_percent_of_their_mean_size": 9.7}, "r²SCAN-D4 against ωB97M-V": {"on_each_member's_sign": {"agree": 29, "disagree": 0}, "on_each_pair's_order": {"agree": 369, "disagree": 2, "too_close_to_tell": 35}, "mean_difference": 0.762, "mean_absolute_difference_as_percent_of_the_mean_size": 4.5, "mean_absolute_difference_in_changes_between_members_as_percent_of_their_mean_size": 12.1}}}]}